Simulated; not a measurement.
{"formula": "Pb2Cm2O7", "space_group": "Fd-3m", "property": "effective masses", "method": {"name": "r²SCAN without spin–orbit coupling or phonons, as the bare bands' conductivity masses, averaged over each edge's carriers at 300 K", "program": "The DFT code and BoltzTraP2 26.3.1", "known_error": "We have no test on magnets or on f bands, whose masses depend strongly on the functional."}, "notes": ["The distance to the next band is the least at one k-point, among the states within 0.1 eV of the edge.", "The masses are averaged over magnetic domains.", "The moments are held in their order, which a real crystal may have lost at 300 K. Another order, even of nearly the same energy, can halve or double a heavy mass.", "In reality an actinide's 5f bands are much changed by spin–orbit coupling and by correlation, which are left out, so the figures for any edge that is made of them are only a rough guide.", "Coordinates of k are in the reciprocal axes of the conventional cell.", "The remaining notes are on the crystal's structure and ground state.", "Nearly all the compounds of Cm from which the hull is built are copies of like elements' compounds, so a missing competing phase is likelier than usual.", "The ground state's two gaps alone don't show whether spin–orbit coupling has inverted the bands.", "With spin–orbit coupling a gap in r²SCAN is usually too narrow, unless the bands are inverted, so it needn't be nearer the real one than the gap without.", "r²SCAN can choose the wrong magnetic order, or give one to a crystal that really has none."], "caution": "Some of these results are doubtful; see the notes after them.", "structure": {"origin_choice": 2, "cell": {"a": 10.855}, "sites": [["Pb", "16c", 0, 0, 0], ["Cm", "16d", 0.5, 0.5, 0.5], ["O", "8b", 0.375, 0.375, 0.375], ["O", "48f", 0.3431, 0.125, 0.125]], "relaxed_in": "r²SCAN", "starting_structure": "a guess, made by putting other elements into another crystal's structure, with its cell estimated from like compounds, by learned potentials and a fit to DFT's volumes"}, "values": {"electron_mass_mₑ": 0.27, "electron_density_of_states_mass_mₑ": 0.26, "effective_density_of_conduction_states_at_300_K_per_cm3": 3.3e+18, "conduction_bottom_at": "Γ", "distance_to_the_next_conduction_band_of_its_spin_eV": 2.42, "hole_mass_mₑ": 2.6, "hole_density_of_states_mass_mₑ": 4.7, "effective_density_of_valence_states_at_300_K_per_cm3": 2.6e+20, "valence_top_at": "near k = (0.59, 0.59, 0)", "distance_to_the_next_valence_band_of_its_spin_eV": 0.17}, "ground_state": {"method": "r²SCAN", "program": "dft", "energy_above_hull_meV_per_atom": 0, "magnetic_order": "antiferromagnetic"}, "notes_on_the_results": {"notes": ["Spin–orbit coupling, which is left out, takes much of r²SCAN's gap, so the real masses may be far from these, and even several times lighter.", "The gap of these bands, 0.51 eV, is well under HSE06's, 1.61, so a light band's mass is probably too light.", "The remaining notes are on the crystal's structure and ground state.", "At its size, the gap in r²SCAN is typically 20 to 40% too narrow, by our tests, and can be under half the real one."]}, "run_times": {"this_property": ["r²SCAN single point with band energies, 6 runs (22 atoms, 5×5×5 k-mesh, spin-polarised): from 60 s (bands at 46 k-points) to 2.8 min (bands at 320 k-points) on 16 vCPUs (Intel Xeon), summing to 12 min.", "BoltzTraP2, band interpolation and Boltzmann transport (22 atoms, 8 bands, 563 irreducible k-points): 18 s on 4 vCPUs (AMD EPYC).", "Together these used 3.3 vCPU-hours."]}}